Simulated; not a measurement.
{"formula": "Ba3V2S7", "space_group": "P6_3", "property": "a calculation that gave no result", "of": {"calculation": "the phonons' Boltzmann equation", "settings": {"functional": "r2SCAN", "temperature": 300, "grain": 100}}, "method": {"name": "the phonons' Boltzmann equation, for the crystal as relaxed in r²SCAN+rVV10", "program": "dft"}, "notes": ["The remaining notes are on the crystal's structure and ground state.", "r²SCAN+rVV10 can choose the wrong magnetic order, or give one to a crystal that really has none."], "caution": "Some of these results are doubtful; see the notes after them.", "structure": {"cell": {"a": 11.106, "c": 5.941}, "sites": [["Ba", "6c", 0.1264, 0.3655, 0], ["V", "2a", 0, 0, 0.239], ["V", "2b", "1/3", "2/3", 0.5666], ["S", "2b", "1/3", "2/3", 0.209], ["S", "6c", 0.0685, 0.2021, 0.4884], ["S", "6c", 0.1262, 0.5967, 0.6871]], "relaxed_in": "r²SCAN+rVV10", "starting_structure": "a guess, made by putting other elements into another crystal's structure, and relaxing or resizing it with learned potentials"}, "ground_state": {"method": "r²SCAN+rVV10", "program": "dft", "energy_above_hull_meV_per_atom": 0, "magnetic_order": "ferromagnetic", "kind_of_order_is_decided_in_this_method": false}, "notes_on_the_results": {"notes": ["The conductivity isn't settled, since the fitted force constants miss the harmonic forces by 52.0%, where the limit is 5%. That is a failure of the fit, which in a magnet or a metal can come of the electrons changing their state as the atoms move.", "The remaining notes are on the crystal's structure and ground state.", "The magnetic order is undecided, since the lowest states are too close to rank with confidence.", "A distortion to a lower symmetry shifts atoms by up to 0.02 Å, which is averaged out in the structure that is given.", "Calculated moments can open a gap as narrow as this crystal's in one that is really a metal, as r²SCAN's do in TaSe₂, though a real gap may also be wider."]}, "run_times": {"this_calculation": ["Drawing of randomly displaced supercells: 2 s on 4 vCPUs (Intel Xeon).", "r²SCAN+rVV10 single point, 62 runs (spin-polarised): from 1.8 min (72 atoms, 2×2×2 k-mesh) to 12 min (120 atoms, 12 k-points) on 16 vCPUs, summing to 6.4 h.", "PBEsol+U single point, 5 runs (24 atoms, spin-polarised): from 21 s (12 k-points, light settings) to 59 s (16 k-points) on 4 vCPUs (AMD EPYC), summing to 3.1 min.", "PBEsol+U single point, 2 runs (24 atoms, spin-polarised): 18 s (16 k-points) and 83 s (96 k-points) on 16 vCPUs (AMD EPYC).", "PBEsol+U search for the lowest filling of the orbitals, 3 runs (24 atoms, spin-polarised, light settings): from 36 s (8 k-points) to 8.6 min (9 k-points) on 4 vCPUs (AMD EPYC), summing to 15 min.", "PBEsol+U relaxation, 3 runs (24 atoms, spin-polarised): from 32 s (36 k-points, 2 steps) to 88 s (80 k-points, 2 steps) on 16 vCPUs (AMD EPYC), summing to 3.4 min.", "PBEsol+U single point with band energies, 2 runs (24 atoms, 80 k-points, spin-polarised): 70 s (bands at 25 k-points) and 2.0 min (bands at 147 k-points) on 16 vCPUs (AMD EPYC).", "PBEsol+U DFPT permittivity and Born charges with their ground state (24 atoms, 48 k-points, 432-point k-mesh for the field's response in a reduced basis, spin-polarised): 19 min on 32 vCPUs (Intel Xeon).", "phono3py, harmonic phonons, after a fit of force constants to given forces (24 atoms, 275 q-points): 1.7 min on 16 vCPUs (AMD EPYC).", "Together these used 116 vCPU-hours."]}}